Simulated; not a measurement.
{"material": "F-43m CdTe(110) on Cc Ga₂Se₃(010)", "family": "junctions of semiconductors and insulators", "design": {"substrate": "Ga2Se3", "film": "CdTe", "fit": 1}, "method": "One abrupt interface between two stoichiometric slabs in vacuum, at 0 K, with the film strained to the substrate. Indices are on the axes of each space group's standard setting. Each crystal was relaxed beforehand in r²SCAN+rVV10 in VASP. The learned potential PET-MAD ranked its faces and endings, and with D3 chose the arrangement, and but for magnetic metals and some other magnets set the film's thinning and inner displacements and each slab's far face, which DFT holds as they are. r²SCAN+rVV10 in our DFT code (PAW, 480 eV, dipole correction) relaxed up to 6 Å on each side of the interface, and the same atoms of each slab alone, for up to three pairs of endings. The values are those of the pair with the highest work of separation less the cost of its two cuts, which is the potential's less what the bare slabs gain in DFT. Band edges are those of the unstrained bulk crystals in HSE06, plus any spin–orbit shift from r²SCAN in VASP, lined up by the atoms' potentials in each slab's middle, and followed to the interface along any field there.", "check_against_measurements": {"summary": "The valence offsets were compared with published measurements on 103 pairs, whatever face was measured, and the conduction offsets on 40, many of them derived from measured gaps. They were 0.91 and 0.93 eV off (root mean square). Half of the valence offsets were within 0.38 eV, but 19 missed by over 1 eV, and the worst by 3.9 eV. Sorted afterwards, those with a face that is said to be made neutral by a partly filled plane, or with a warning of a field, did no better than predicting no change, and those with a gap of over 6 eV were about 1.2 eV off. The work and the dipole are unchecked. About a fifth of the library was added after this comparison: most of its magnets, ordered alloys and semimetals, every crystal of over 24 atoms, and those with Pr, Nd or a noble gas.", "properties": {"valence offset": {"bar": "missed, with a mean error in a change of 0.92 eV, against a bar of 0.35 and 1.76 for predicting no change", "least_change_taken_as_resolved": "0.95 eV"}, "conduction offset": {"bar": "missed, with a mean error in a change of 0.70 eV, against a bar of 0.35 and 1.42 for predicting no change", "least_change_taken_as_resolved": "0.95 eV"}}}, "known_limit": "Our DFT code often warns that a k-mesh, which is shifted off Γ, lacks the crystal's symmetry. For 107 bulk crystals with that warning, the HSE06 gaps were within 0.1 eV of VASP's. Its effect on the slabs is untested.", "warnings": ["Nothing tests how far the two crystals would react in time, or whether this interface could be grown. Other faces, endings or oxygen contents can give very different values."], "substrate": {"formula": "Ga2Se3", "space_group": "Cc", "lattice_lengths_A": [6.68, 11.665, 6.658], "face": "(010)", "cells_in_the_ending": 1, "outer_planes_before_relaxing": "GaSe₂, Ga₂Se₂ at 2.0 Å", "on_the_relaxed_bare_face": "each element's outermost atom lies at a depth of 0.0 Å for Se and 0.6 Å for Ga", "hse06_gap_eV": 2.06, "r2scan_rvv10_gap_without_spin_orbit_coupling_eV": 1.6, "spin_orbit_coupling_included": true, "bare_ionisation_energy_eV": 5.81, "bare_electron_affinity_eV": 3.75}, "film": {"formula": "CdTe", "space_group": "F-43m", "lattice_lengths_A": [6.527, 6.527, 6.527], "face": "(110)", "cells_in_the_ending": 1, "outer_planes_before_relaxing": "CdTe, CdTe at 2.3 Å", "on_the_relaxed_bare_face": "each element's outermost atom lies at a depth of 0.0 Å for Te and 0.9 Å for Cd", "note": "The lattice lengths are the unstrained crystal's, and the bare levels the strained film's.", "hse06_gap_eV": 1.29, "r2scan_rvv10_gap_without_spin_orbit_coupling_eV": 1.17, "spin_orbit_coupling_included": true, "bare_ionisation_energy_eV": 5.38, "bare_electron_affinity_eV": 4.08}, "fit": "3 cells of CdTe(110) on 2 of Ga₂Se₃(010), with [1-1-2] along [101], in 84.2 Å² and 140 atoms; the film is strained by −2.7% and −4.2% in the plane and +3.6% along its normal", "values": {"valence_offset_eV": 0.03, "conduction_offset_eV": -0.74, "work_of_separation_J_per_m2": 0.37, "shortest_distance_across_A": 2.67, "interface_dipole_eV": -0.4, "alignment": "between types I and II, as the two valence edges are nearly level"}, "standard_errors": {}, "definitions": {"valence_offset_eV": "The film's valence edge less the substrate's.", "conduction_offset_eV": "The film's conduction edge less the substrate's.", "work_of_separation_J_per_m2": "The energy to part the interface into two relaxed slabs, with the film still strained.", "shortest_distance_across_A": "The shortest distance between an atom of the substrate and one of the film.", "interface_dipole_eV": "How far joining raises the film's levels against the substrate's, from where a common vacuum level puts them."}, "search": ["the learned potential PET-MAD, with D3's dispersion, relaxed 32 placings, and has a work of separation of 0.36 J/m² for this one", "Ga₂Se₃ ends, before relaxing and in one cell of its face, in GaSe₂, Ga₂Se₂ at 2.0 Å", "CdTe ends, before relaxing and in one cell of its face, in CdTe, CdTe at 2.3 Å"], "other_endings": [], "bonding": "shortest distance across 2.67 Å (Te–Ga, the film's atom first); contacts within 1.17 times their covalent radii and 0.7 Å of both atoms' shortest: Te–Ga 2.4 per nm² at 2.67–2.70 Å, Cd–Se 3.6 per nm² at 2.71–2.81 Å", "structure": {"cell_A": [[4.516, 6.327, 0.0], [-8.8, 6.327, 0.0], [0.0, 0.0, 60.48]], "symbols": "Se Se Ga Se Ga Ga Se Ga Se Se Se Se Ga Se Ga Ga Se Ga Se Se Se Se Ga Se Ga Ga Se Ga Se Se Se Se Ga Se Ga Ga Se Ga Se Se Se Se Ga Se Ga Ga Se Ga Se Se Se Se Ga Se Ga Ga Se Ga Se Se Se Se Ga Se Ga Ga Se Ga Se Se Se Se Ga Se Ga Ga Se Ga Se Se Cd Te Cd Te Cd Te Cd Te Cd Te Cd Te Cd Te Cd Te Cd Te Cd Te Cd Te Cd Te Cd Te Cd Te Cd Te Cd Te Cd Te Cd Te Cd Te Cd Te Cd Te Cd Te Cd Te Cd Te Cd Te Cd Te Cd Te Cd Te Cd Te Cd Te", "substrate_atoms": 80, "positions_from_the_learned_potential_A": [[2.2, 5.34, 7.33], [0.12, 2.29, 7.48], [-2.51, 6.4, 7.93], [-5.51, 8.56, 9.31], [-3.2, 9.31, 9.42], [1.28, 6.08, 9.4], [-1.08, 5.41, 9.6], [-6.53, 9.49, 11.34], [2.35, 5.49, 11.41], [0.04, 2.11, 11.43], [-5.43, 8.44, 13.27], [-0.95, 5.5, 13.29], [-3.22, 9.49, 13.34], [2.21, 5.43, 15.15], [-4.25, 12.46, 15.23], [-6.5, 9.3, 15.3], [-0.05, 2.26, 15.38], [-5.48, 6.33, 17.19], [-5.35, 8.66, 17.24], [-1.03, 5.27, 17.26], [2.29, 5.27, 19.1], [0.12, 2.33, 19.12], [-2.15, 6.33, 19.17], [-5.52, 8.59, 20.99], [-3.18, 9.3, 21.06], [1.22, 6.13, 21.13], [-1.12, 5.43, 21.21], [2.25, 3.17, 23.03], [2.38, 5.5, 23.07], [0.04, 2.11, 23.09], [-5.39, 8.35, 24.84], [-1.05, 5.48, 25.1], [-3.18, 9.43, 25.06], [2.2, 5.42, 26.82], [-4.22, 12.37, 27.07], [-6.56, 9.34, 26.69], [-0.0, 2.22, 27.0], [-5.62, 6.49, 29.15], [-5.29, 8.76, 28.55], [-1.11, 5.21, 29.12], [-4.46, 5.34, 7.33], [-2.03, 8.62, 7.48], [4.15, 6.4, 7.93], [1.15, 8.56, 9.31], [-1.06, 2.98, 9.42], [-5.38, 6.08, 9.4], [-3.23, 11.74, 9.6], [-4.39, 3.16, 11.34], [-4.31, 5.49, 11.41], [-2.1, 8.44, 11.43], [1.22, 8.44, 13.27], [-7.61, 5.5, 13.29], [-1.08, 3.17, 13.34], [-4.45, 5.43, 15.15], [-2.1, 6.13, 15.23], [0.15, 9.3, 15.3], [-2.19, 8.59, 15.38], [1.18, 6.33, 17.19], [-3.21, 2.33, 17.24], [-3.18, 11.6, 17.26], [-4.36, 5.27, 19.1], [-2.02, 8.66, 19.12], [4.51, 6.33, 19.17], [1.14, 8.59, 20.99], [-1.03, 2.97, 21.06], [-5.43, 6.13, 21.13], [-3.26, 11.75, 21.21], [0.11, 9.49, 23.03], [-4.28, 5.5, 23.07], [-2.11, 8.44, 23.09], [1.19, 8.44, 24.93], [-3.07, 11.75, 25.12], [-1.11, 3.14, 25.02], [-4.48, 5.36, 27.23], [-2.14, 6.05, 27.11], [0.16, 9.23, 27.01], [-2.15, 8.53, 27.15], [1.1, 6.09, 28.93], [1.64, 8.36, 28.62], [-7.87, 5.74, 29.34], [-6.92, 6.64, 52.31], [-0.14, 1.98, 53.15], [-4.12, 10.01, 50.62], [-5.02, 7.35, 50.45], [-6.47, 6.81, 48.14], [0.03, 2.05, 48.14], [-1.35, 1.54, 45.75], [-5.08, 7.32, 45.75], [-6.47, 6.81, 43.35], [0.03, 2.05, 43.35], [-4.21, 9.97, 40.96], [-5.08, 7.32, 40.96], [-6.47, 6.81, 38.57], [0.03, 2.05, 38.57], [-4.21, 9.97, 36.18], [-5.08, 7.32, 36.18], [-6.41, 6.65, 33.77], [0.13, 2.04, 33.81], [-4.32, 9.97, 30.92], [-4.69, 7.16, 31.55], [-0.98, 8.75, 52.31], [-2.99, 10.42, 53.15], [-2.69, 5.79, 50.62], [-3.59, 3.13, 50.45], [-0.52, 8.92, 48.14], [-2.82, 10.49, 48.14], [-4.21, 9.97, 45.75], [-3.65, 3.1, 45.75], [-0.52, 8.92, 43.35], [-2.82, 10.49, 43.35], [-2.78, 5.75, 40.96], [-3.65, 3.1, 40.96], [-0.52, 8.92, 38.57], [-2.82, 10.49, 38.57], [-2.78, 5.75, 36.18], [-3.65, 3.1, 36.18], [-0.72, 9.17, 33.93], [-3.14, 10.5, 33.61], [-2.4, 5.48, 31.48], [-4.03, 3.23, 31.51], [0.45, 4.53, 52.31], [-1.57, 6.2, 53.15], [-1.26, 1.58, 50.62], [2.36, 5.24, 50.45], [0.91, 4.7, 48.14], [-1.4, 6.27, 48.14], [-2.78, 5.75, 45.75], [2.29, 5.21, 45.75], [0.91, 4.7, 43.35], [-1.4, 6.27, 43.35], [-1.35, 1.54, 40.96], [2.29, 5.21, 40.96], [0.91, 4.7, 38.57], [-1.4, 6.27, 38.57], [-1.35, 1.54, 36.18], [2.29, 5.21, 36.18], [0.88, 4.72, 33.8], [-1.32, 6.38, 33.88], [-1.95, 1.57, 32.06], [2.15, 5.26, 31.26]], "relaxed_positions_A": [[2.2, 5.34, 7.33], [0.12, 2.29, 7.48], [-2.51, 6.4, 7.93], [-5.51, 8.56, 9.31], [-3.2, 9.31, 9.42], [1.28, 6.08, 9.4], [-1.08, 5.41, 9.6], [-6.53, 9.49, 11.34], [2.35, 5.49, 11.41], [0.04, 2.11, 11.43], [-5.43, 8.44, 13.27], [-0.95, 5.5, 13.29], [-3.22, 9.49, 13.34], [2.21, 5.43, 15.15], [-4.25, 12.46, 15.23], [-6.5, 9.3, 15.3], [-0.05, 2.26, 15.38], [-5.48, 6.33, 17.19], [-5.35, 8.66, 17.24], [-1.03, 5.27, 17.26], [2.29, 5.27, 19.1], [0.12, 2.33, 19.12], [-2.15, 6.33, 19.17], [-5.52, 8.59, 20.99], [-3.18, 9.3, 21.06], [1.22, 6.13, 21.13], [-1.12, 5.43, 21.21], [2.25, 3.17, 23.03], [2.38, 5.5, 23.07], [0.04, 2.11, 23.09], [-5.39, 8.35, 24.84], [-1.04, 5.48, 25.11], [-3.19, 9.43, 25.06], [2.2, 5.42, 26.83], [-4.23, 12.36, 27.06], [-6.57, 9.34, 26.69], [-0.01, 2.22, 27.0], [-5.62, 6.48, 29.17], [-5.32, 8.75, 28.56], [-1.11, 5.19, 29.12], [-4.46, 5.34, 7.33], [-2.03, 8.62, 7.48], [4.15, 6.4, 7.93], [1.15, 8.56, 9.31], [-1.06, 2.98, 9.42], [-5.38, 6.08, 9.4], [-3.23, 11.74, 9.6], [-4.39, 3.16, 11.34], [-4.31, 5.49, 11.41], [-2.1, 8.44, 11.43], [1.22, 8.44, 13.27], [-7.61, 5.5, 13.29], [-1.08, 3.17, 13.34], [-4.45, 5.43, 15.15], [-2.1, 6.13, 15.23], [0.15, 9.3, 15.3], [-2.19, 8.59, 15.38], [1.18, 6.33, 17.19], [-3.21, 2.33, 17.24], [-3.18, 11.6, 17.26], [-4.36, 5.27, 19.1], [-2.02, 8.66, 19.12], [4.51, 6.33, 19.17], [1.14, 8.59, 20.99], [-1.03, 2.97, 21.06], [-5.43, 6.13, 21.13], [-3.26, 11.75, 21.21], [0.11, 9.49, 23.03], [-4.28, 5.5, 23.07], [-2.11, 8.44, 23.09], [1.18, 8.44, 24.93], [-3.06, 11.76, 25.12], [-1.11, 3.14, 25.02], [-4.49, 5.36, 27.23], [-2.14, 6.05, 27.11], [0.16, 9.22, 27.02], [-2.16, 8.53, 27.15], [1.09, 6.09, 28.93], [1.64, 8.36, 28.63], [-7.88, 5.74, 29.34], [-6.91, 6.64, 52.31], [-0.13, 1.99, 53.16], [-4.11, 10.02, 50.63], [-5.01, 7.36, 50.46], [-6.46, 6.81, 48.14], [0.04, 2.05, 48.14], [-1.35, 1.54, 45.75], [-5.08, 7.32, 45.75], [-6.46, 6.81, 43.36], [0.04, 2.05, 43.36], [-4.2, 9.97, 40.97], [-5.08, 7.32, 40.97], [-6.46, 6.81, 38.58], [0.04, 2.05, 38.58], [-4.2, 9.97, 36.19], [-5.08, 7.32, 36.19], [-6.41, 6.65, 33.78], [0.13, 2.05, 33.81], [-4.31, 9.96, 30.89], [-4.68, 7.17, 31.56], [-0.97, 8.75, 52.31], [-2.99, 10.42, 53.16], [-2.69, 5.8, 50.63], [-3.58, 3.14, 50.46], [-0.52, 8.92, 48.14], [-2.82, 10.49, 48.14], [-4.2, 9.97, 45.75], [-3.65, 3.11, 45.75], [-0.52, 8.92, 43.36], [-2.82, 10.49, 43.36], [-2.77, 5.76, 40.97], [-3.65, 3.11, 40.97], [-0.52, 8.92, 38.58], [-2.82, 10.49, 38.58], [-2.77, 5.76, 36.19], [-3.65, 3.11, 36.19], [-0.73, 9.18, 33.94], [-3.16, 10.51, 33.62], [-2.4, 5.48, 31.49], [-4.04, 3.22, 31.53], [0.46, 4.54, 52.31], [-1.56, 6.21, 53.16], [-1.26, 1.58, 50.63], [2.36, 5.25, 50.46], [0.91, 4.7, 48.14], [-1.39, 6.27, 48.14], [-2.77, 5.76, 45.75], [2.3, 5.22, 45.75], [0.91, 4.7, 43.36], [-1.39, 6.27, 43.36], [-1.35, 1.54, 40.97], [2.3, 5.22, 40.97], [0.91, 4.7, 38.58], [-1.39, 6.27, 38.58], [-1.35, 1.54, 36.19], [2.3, 5.22, 36.19], [0.89, 4.73, 33.8], [-1.31, 6.39, 33.89], [-1.95, 1.57, 32.04], [2.16, 5.26, 31.26]], "largest_force_eV_per_A": 0.021}, "run_times": ["structure search with the learned potential PET-MAD and D3 (140 atoms): 269 s on 16 vCPUs (Intel Xeon).", "r²SCAN+rVV10 potentials and edges of a bulk crystal in our DFT code, 2 runs (2 to 10 atoms): 4 to 39 s each on 16 vCPUs (AMD EPYC).", "HSE06 band edges of a bulk crystal in our DFT code, 2 runs (2 to 10 atoms): 9 to 19 s each on 16 vCPUs (AMD EPYC).", "r²SCAN+rVV10 relaxation of a slab in our DFT code, 3 runs (60 to 140 atoms): 80 to 515 s each on 16 vCPUs (Intel Xeon).", "r²SCAN+rVV10 single point of a slab in our DFT code, 3 runs (60 to 140 atoms): 41 to 373 s each on 16 vCPUs (AMD EPYC, Intel Xeon)."]}